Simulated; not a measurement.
{"property": "migration barrier, by several methods", "host": "Ge", "host_structure": "diamond-cubic", "defect": "interstitial Pd", "charge": 0, "unpaired_electrons": 0, "definition": "The highest point of the lowest path that was found on which the guest can travel without end in at least one direction, counted from the defect's lowest form (a form is a relaxed local minimum), at a fixed charge and spin. As for diffusion in equilibrium, the path needn't pass through that form, though a guest that starts there has to get out of it first. The guest may take a host atom's site while that atom stays beside it (within 3.3 Å for the lowest form, unless the path has a lower one, and about 4.7 Å on the way, or 0.3 Å more in the larger cell). It leaves out the energy to form the defect, and any trapping at others. That path is r²SCAN's, for travel in all three dimensions. A rough first look in r²SCAN tried the charges +2, +1 and 0, and set aside +2 and +1, for which it had no lowest form that held its carriers. This one was taken as the only one left. It needn't be the stable one at a given Fermi level.", "in_every_method": "The structures are r²SCAN's, in fixed supercells on the host's r²SCAN lattice, and the other methods' values are at those. A method shares the doubts of those that it builds on. There is no zero-point, thermal or spin–orbit term, and the two functionals have no added dispersion term. The values are for supercells with no spin polarisation, and a state with opposite moments on two parts of the defect can be lower.", "check_against_measurements": "The measured barriers were of guests and vacancies, mostly in silicon, all under 2.1 eV, and none of a halogen. RPA+ and CCSD(T) came no nearer than r²SCAN. The search can miss a lower form or path, which no later method would mend, and a measured barrier can include trapping or be along a harder direction.", "methods": [{"method": "r²SCAN", "program": "dft", "how": "Plane-wave PAW DFT, on the host's r²SCAN lattice, with the supercell fixed and all atoms free. Forms were relaxed from many starts and joined by climbing-image elastic bands, in r²SCAN at 420 eV, in 64 sites with 2×2×2 k-points. The search then went on from its low forms and hops in 216 sites with one mean-value k-point. In all it took 49 relaxations and 25 bands in r²SCAN. r²SCAN's barrier is from single points on the deciding structures, at 520 eV with 2×2×2 k-points. Those runs were made earlier, and aren't among the times below.", "known_error": "It missed 20 measured barriers in covalent semiconductors by 0.11 eV on average (at worst 0.75 too low).", "barrier_eV": 0.07}, {"method": "HSE06", "program": "dft", "how": "r²SCAN's value, plus the change from r²SCAN to HSE06 in self-consistent single points, in 64 sites at 520 eV with 2×2×2 k-points.", "known_error": "It missed 20 measured barriers in covalent semiconductors by 0.14 eV on average (at worst 0.76 too low).", "barrier_eV": 0.04}, {"method": "RPA+ on r²SCAN's orbitals", "program": "dft", "how": "r²SCAN's value, plus the change from r²SCAN to exact exchange with random-phase correlation and a local short-range correction, evaluated once on r²SCAN's orbitals. That is for the whole cell of 64 sites at 500 eV, without the cores' correlation, at the one k-point (½, ½, 0).", "known_error": "It missed 19 measured barriers in covalent semiconductors by 0.11 eV on average (at worst 0.78 too low). Another k-point moved its change by up to 0.24 eV in a test with a small gap, and by 0.03 or less in four others.", "barrier_eV": 0.07, "each_run_with_its_scf": ["37.2 minutes on 32 vCPUs, with 26 GiB", "38.9 minutes on 32 vCPUs, with 26 GiB"]}, {"method": "RPA+ on HSE06's orbitals", "program": "dft", "how": "HSE06's value, plus the change from HSE06 to exact exchange with random-phase correlation and a local short-range correction, evaluated once on HSE06's orbitals. That is for the whole cell of 64 sites at 500 eV, without the cores' correlation, at the one k-point (½, ½, 0).", "known_error": "It missed 20 measured barriers in covalent semiconductors by 0.11 eV on average (at worst 0.77 too low). Other k-points moved its change by up to 0.05 eV in five hops in Si and Ge.", "doubts": ["Some of these results are doubtful; see the notes after them."], "barrier_eV": 0.06, "each_run_with_its_scf": ["49.2 minutes on 32 vCPUs, with 34 GiB", "44.2 minutes on 32 vCPUs, with 34 GiB"], "notes_on_the_results": {"doubts": ["The program warned of gap_may_close, as given below."]}}, {"method": "CCSD(T) embedded in RPA+", "program": "dft", "how": "The value in RPA+ on HSE06's orbitals, plus the change when coupled cluster with singles, doubles and perturbative triples replaces it for a region around the defect, in the same cell and at the same k-point. It keeps about 8 to 11 virtual natural orbitals for each occupied one, with an MP2 correction for more. The rest of the crystal stays in RPA+.", "known_error": "It missed 20 measured barriers in covalent semiconductors by 0.11 eV on average (at worst 0.73 too low). A larger region or more virtual orbitals moved it by up to 0.03 eV in five simple closed-shell hops.", "why_null": "It wasn't run, since a region of whole shells, with all the nearest neighbours of the atoms that change, would have over about 48 occupied orbitals, the limit that was set for these machines' memory.", "barrier_eV": null}], "warnings_in_those_runs": {"gap_may_close": "In an SCF for embedding: The band gap may be spurious or overestimated because this calculation uses exact exchange with too few k-points."}, "structures": {"about": "r²SCAN's places in the smaller cell, in Å, of the atoms near the change, at the minimum and then at the saddle, where like atoms are paired by nearness. The saddle needn't lie beside the minimum, so the arrows needn't show a single hop, and an atom's periodic image may be nearer to the guest than the place that is shown.", "unit_cell_ang": [[5.675, 0.0, 0.0], [0.0, 5.675, 0.0], [0.0, 0.0, 5.675]], "supercell_ang": [[0.0, -11.35, 0.0], [-11.35, 0.0, 0.0], [0.0, 0.0, -11.35]], "atoms": ["Pd 0.00 0.00 0.00 → 0.29 -0.47 -0.47", "Ge -1.01 -2.01 1.01 → -1.02 -1.98 1.03", "Ge -1.01 1.01 -2.01 → -1.02 1.04 -1.98", "Ge 2.01 1.01 1.01 → 1.92 0.97 0.96", "Ge -2.44 -0.50 -0.50 → -2.38 -0.47 -0.48", "Ge 0.50 -0.50 2.44 → 0.47 -0.49 2.38", "Ge 0.50 2.44 -0.50 → 0.47 2.39 -0.50", "Ge 1.85 -1.84 -1.85 → 1.92 -1.91 -1.92", "Ge 0.45 -3.34 -0.45 → 0.47 -3.33 -0.45", "Ge 0.45 -0.45 -3.34 → 0.47 -0.45 -3.34", "Ge 3.35 -0.45 -0.45 → 3.35 -0.47 -0.48"]}, "run_times": ["r²SCAN single point, in the DFT code, 2 runs (65 atoms): 35 to 42 s each on 16 vCPUs (AMD EPYC).", "HSE06 single point, in the DFT code, 2 runs (65 atoms): 175 to 182 s each on 16 vCPUs (AMD EPYC).", "RPA+ single point on r²SCAN's orbitals, in the DFT code, 2 runs (65 atoms): 2,234 to 2,333 s each on 32 vCPUs (AMD EPYC).", "RPA+ single point on HSE06's orbitals, in the DFT code, 2 runs (65 atoms): 2,653 to 2,952 s each on 32 vCPUs (AMD EPYC)."]}